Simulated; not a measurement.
{"property": "ideal tensile strength", "host": "SnO", "host_structure": "litharge", "load": "tension along [0 0 1]", "series": ["Ideal strengths of litharge SnO", "The ideal strength of litharge crystals in tension along [0 0 1]"], "definition": "The crystal is stretched along [0 0 1], which is z, with its atoms and the other five stresses relaxed. The x axis is along [1 0 0]. The ideal strength is the first peak of the true stress against the engineering strain, along a path that keeps the cell's periodicity and the symmetry that the load leaves. It is an upper bound for a crystal with no defects, and real ones usually fail far below it.", "method": "r²SCAN+rVV10, rev-vdW-DF2 and optB88-vdW each relaxed the crystal and followed its own path, in VASP 6.6.1 (a patched build), in a cell of 4 atoms with 1,728 k-points and Gaussian smearing of 0.1 eV. All values are from plane waves to 600 eV and the PAW datasets Sn_d_GW and O_GW_new. Stresses were corrected for the basis's Pulay stress. An optimiser of ours relaxed whatever the load's symmetry leaves free, until what was left should change the stress by about 1% or 0.02 GPa, though a point, even the peak, can be some 6% high where the crystal is about to give way. The highest point was then nudged, within that symmetry, and relaxed again more tightly. A fall of under 2% or 0.03 GPa isn't counted as a peak. The peak is the highest calculated point, so its strain can be off by half a step, and its stress can be about 2% low. The runs had no spin. r²SCAN+rVV10's path was tested near its highest stress, and further back if it was unstable there. The test took the phonons by finite displacements (Phonopy), at the 8 wavevectors of a supercell of 32 atoms with 32 k-points, and long waves in every direction from the elastic constants under that stress. It misses instabilities at other wavevectors, and any that has healed by that strain. Wavevectors are in the conventional cell's reciprocal vectors. Gaps are those on the k-mesh. There is no spin–orbit coupling, zero-point motion or temperature.", "known_errors": "On the cases calculated so far, the main method missed its check against published measurements, most of them taken from abstracts or at second hand: the limit in tension should be at least the strength of the best whiskers, nanowires and sheets, and was 2.4 times that at the median of 31 axes. But it was over 10% below in 5, mostly fcc metals along [1 1 0], whose measurements are themselves doubtful. Over all, the order was right in 84% of the pairs whose measurements differ by over 30%. In a sample of cases, a finer k-mesh with less smearing moved most peaks by under 1%, but several metals' by up to 7%. Where a curve pauses, the mesh can also decide whether that pause counts as the first peak, and so change the value severalfold. Single points in a second code, our DFT code, on the same structures gave most peak stresses within 2%, and all over 1 GPa within 6%. ", "peak_stress_GPa": {"r2SCAN+rVV10": 1.98, "rev-vdW-DF2": 1.67, "optB88-vdW": 1.62}, "agreement": "The methods span 0.36 GPa, or 20% of their mean size.", "strain_at_the_peak_percent": {"r2SCAN+rVV10": 13.8, "rev-vdW-DF2": 15.0, "optB88-vdW": 17.5}, "how_the_path_ends": {"r2SCAN+rVV10, rev-vdW-DF2 and optB88-vdW": "The stress passes through a smooth peak."}, "earlier_instability": "In r²SCAN+rVV10 no tested phonon or long wave is clearly unstable at a strain of 11.2%, where the stress is 97% of its highest.", "peak_stress_over_modulus_under_this_load_r2SCAN+rVV10": 0.07, "unstrained_crystal": {"space_group": "P4/nmm (129)", "conventional_cell_to_which_the_indices_refer": {"r2SCAN+rVV10": {"a_ang": 3.799, "c_ang": 4.776}, "rev-vdW-DF2": {"a_ang": 3.844, "c_ang": 4.871}, "optB88-vdW": {"a_ang": 3.857, "c_ang": 4.931}}, "modulus_under_this_load_from_the_elastic_constants_r2SCAN+rVV10_GPa": 28.2, "the_same_from_a_parabola_through_the_path's_first_three_points_r2SCAN+rVV10_GPa": 33.5, "structure_r2SCAN+rVV10": {"cell_ang": [[3.799, 0.0, 0.0], [0.0, 3.799, 0.0], [0.0, 0.0, 4.776]], "atoms_ang": ["Sn 0.000 1.900 1.148", "Sn 1.900 0.000 3.628", "O 0.000 0.000 0.000", "O 1.900 1.900 0.000"]}}, "path_r2SCAN+rVV10": {"columns": ["strain_percent", "stress_GPa", "energy_meV_per_atom", "volume_change_percent", "strain_along_x_percent", "strain_along_y_percent", "the_Sn–O_bond_that_stretches_most_ang", "space_between_layers_ang", "gap_eV"], "rows": ["0.0 | 0.01 | 0.0 | 0.0 | 0.0 | 0.0 | 2.219 | 2.48 | 0.0", "1.0 | 0.34 | 0.2 | 0.9 | -0.1 | -0.1 | 2.22 | 2.523 | 0.1", "2.5 | 0.79 | 1.1 | 2.2 | -0.2 | -0.2 | 2.22 | 2.587 | 0.17", "5.0 | 1.32 | 4.0 | 4.4 | -0.3 | -0.3 | 2.22 | 2.696 | 0.32", "5.6 | 1.42 | 4.8 | 4.9 | -0.3 | -0.3 | 2.221 | 2.724 | 0.37", "6.2 | 1.51 | 5.7 | 5.5 | -0.4 | -0.4 | 2.221 | 2.751 | 0.41", "7.5 | 1.66 | 7.8 | 6.6 | -0.4 | -0.4 | 2.221 | 2.807 | 0.5", "10.0 | 1.85 | 12.5 | 8.8 | -0.5 | -0.5 | 2.221 | 2.919 | 0.69", "10.6 | 1.89 | 13.7 | 9.4 | -0.6 | -0.6 | 2.221 | 2.947 | 0.74", "11.2 | 1.92 | 15.0 | 10.0 | -0.6 | -0.6 | 2.221 | 2.976 | 0.79", "11.9 | 1.94 | 16.2 | 10.5 | -0.6 | -0.6 | 2.221 | 3.004 | 0.84", "12.5 | 1.96 | 17.7 | 11.1 | -0.6 | -0.6 | 2.221 | 3.032 | 0.88", "13.1 | 1.96 | 18.8 | 11.6 | -0.7 | -0.7 | 2.221 | 3.061 | 0.94", "13.8 | 1.98 | 20.1 | 12.2 | -0.7 | -0.7 | 2.221 | 3.088 | 0.98", "15.0 | 1.97 | 22.7 | 13.3 | -0.7 | -0.7 | 2.221 | 3.146 | 1.09", "17.5 | 1.96 | 27.9 | 15.6 | -0.8 | -0.8 | 2.22 | 3.261 | 1.29", "20.0 | 1.92 | 33.0 | 17.8 | -0.9 | -0.9 | 2.22 | 3.377 | 1.48"]}, "tests_of_stability_r2SCAN+rVV10": {"columns": ["strain_percent", "lowest_phonon", "stiffness_of_the_softest_long_wave_GPa"], "rows": ["11.2 | 1.27 THz at q = (0.25, 0.25, 0.5) | 2.2"]}, "path_rev-vdW-DF2_strain_percent_and_stress_GPa": "0.0 0.0; 1.0 0.28; 2.5 0.64; 5.0 1.08; 7.5 1.36; 8.1 1.43; 8.8 1.48; 10.0 1.55; 12.5 1.66; 15.0 1.67; 17.5 1.66; 20.0 1.63", "path_optB88-vdW_strain_percent_and_stress_GPa": "0.0 0.0; 1.0 0.25; 2.5 0.55; 5.0 1.0; 7.5 1.29; 10.0 1.46; 12.5 1.58; 15.0 1.6; 17.5 1.62; 20.0 1.61; 22.5 1.55", "at_the_highest_stress_r2SCAN+rVV10": {"space_group": "P4/nmm (129)", "stresses_xx_yy_zz_yz_xz_xy_GPa_tension_positive": [-0.02, -0.02, 1.98, 0.0, 0.0, 0.0], "bonds_in_the_cell_with_their_lengths_unstrained_and_here_ang": ["8 Sn–O: 2.22 to 2.22", "4 O–O: 2.69 to 2.67"], "structure": {"cell_ang": [[3.772, 0.0, 0.0], [0.0, 3.772, 0.0], [0.0, 0.0, 5.432]], "atoms_ang": ["Sn 0.000 1.886 1.172", "Sn 1.886 0.000 4.260", "O 0.000 0.000 0.000", "O 1.886 1.886 0.000"]}}, "run_times": ["r²SCAN+rVV10 relaxation of the crystal, in VASP (4 atoms): 630 s on 16 vCPUs (AMD EPYC).", "r²SCAN+rVV10 relaxations along the path, in VASP, 2 runs (4 atoms): 1,065 to 1,229 s each on 16 vCPUs (AMD EPYC, Intel Xeon).", "r²SCAN+rVV10 phonons and stiffness of the unstrained crystal, in VASP (32 atoms): 4,164 s on 32 vCPUs (AMD EPYC).", "r²SCAN+rVV10 phonons and stiffness of the strained crystal, in VASP (32 atoms): 3,467 s on 32 vCPUs (Intel Xeon).", "rev-vdW-DF2 relaxation of the crystal, in VASP (4 atoms): 248 s on 16 vCPUs (AMD EPYC).", "rev-vdW-DF2 relaxations along the path, in VASP (4 atoms): 1,014 s on 16 vCPUs (AMD EPYC).", "optB88-vdW relaxation of the crystal, in VASP (4 atoms): 227 s on 16 vCPUs (AMD EPYC).", "optB88-vdW relaxations along the path, in VASP (4 atoms): 661 s on 16 vCPUs (Intel Xeon)."]}